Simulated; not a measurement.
{"property": "segregation of a dopant, solute or vacancy to a planar fault", "host": "ZnTe", "host_structure": "zinc-blende", "fault": "intrinsic stacking fault on (1 1 1)", "guest": "Co on a site of Zn, neutral", "series": ["Guests on sites of Zn at the intrinsic stacking fault on (1 1 1) in zinc-blende ZnTe"], "definition": "A segregation energy is that of the cell with the guest at a site, less that with it at the reference, 13.7 Å from the fault's middle. A negative one means that the fault binds the guest. The record is for this charge alone, which needn't be the stable one.", "method": "r²SCAN, with plane waves and PAW, in a fixed periodic cell of 192 sites, in which the faults lie 28 Å apart and the guest 15.0 Å from its images. The learned potential PET-MAD, which knows no charge, relaxed 20 starts, with the guest or its neighbours pushed off each site. r²SCAN relaxed every atom, from each ideal site, shaken and without symmetry. The plane waves faded out smoothly about a cutoff of 510 eV, with Gaussian smearing of 0.01 eV, and energies are taken to zero width. The k-mesh was 2×2×1, shifted off Γ. The DFT code's search for lower electronic states ran on each final structure, and included magnetic ones. HSE06 and PBEsol repeated the main sites as single points on r²SCAN's structures, at 390 and 390 eV. The structures were scaled by 0.992 for PBEsol, which brings the pure host to that functional's own volume. There is no spin–orbit coupling, and no vibration or temperature. Neighbours are listed out to 3.23 Å, or to 1.22 times the nearest one's distance if that is more.", "known_errors": "No segregation energy has been checked against a measurement. Wider or longer cells moved ten guests' energies by 0.003 eV (3%) on average, and at most by 0.019. A search with about three times the starts, and harder shakes, changed one of 32 cases drawn at random by over 0.01 eV: an interstitial H, by 0.08. None of those guests had a lone pair.", "segregation_energy_on_the_site_nearest_the_fault's_middle_eV": {"r2SCAN": 0.023, "HSE06": 0.012, "PBEsol": 0.039}, "agreement": "The methods agree on the sign. They span 0.027, or 109% of their mean size.", "lowest_site_near_the_fault": {"height_ang": 3.99, "segregation_energy_eV": {"r2SCAN": 0.006, "HSE06": 0.002, "PBEsol": 0.01}}, "sites": [{"height_ang": 0.45, "segregation_energy_eV": {"r2SCAN": 0.023, "HSE06": 0.012, "PBEsol": 0.039}, "r2SCAN": {"without_the_guest": {"stacking": "hexagonal", "neighbours_ang": "4 Te at 2.652", "bader_charge_e": 0.61}, "neighbours_ang": "3 Te at 2.606, 1 Te at 2.619", "move_off_the_site_ang": 0.01, "bader_charge_e": 0.61, "moment_muB": 2.41, "gap_on_a_mesh_that_misses_the_band_edges_eV": 1.28}}, {"height_ang": -3.1, "segregation_energy_eV": {"r2SCAN": 0.017, "HSE06": 0.009, "PBEsol": 0.029}, "r2SCAN": {"without_the_guest": {"stacking": "hexagonal", "neighbours_ang": "3 Te at 2.649, 1 Te at 2.656", "bader_charge_e": 0.61}, "neighbours_ang": "3 Te at 2.605, 1 Te at 2.618", "move_off_the_site_ang": 0.01, "bader_charge_e": 0.6, "moment_muB": 2.41, "gap_on_a_mesh_that_misses_the_band_edges_eV": 1.29}}, {"height_ang": 3.99, "segregation_energy_eV": {"r2SCAN": 0.006, "HSE06": 0.002, "PBEsol": 0.01}, "r2SCAN": {"without_the_guest": {"stacking": "cubic", "neighbours_ang": "4 Te at 2.648", "bader_charge_e": 0.61}, "neighbours_ang": "4 Te at 2.605", "move_off_the_site_ang": 0.01, "bader_charge_e": 0.6, "moment_muB": 2.4, "gap_on_a_mesh_that_misses_the_band_edges_eV": 1.29}}, {"height_ang": 11.05, "segregation_energy_eV": {"r2SCAN": 0.0}, "r2SCAN": {"without_the_guest": {"stacking": "cubic", "neighbours_ang": "4 Te at 2.648", "bader_charge_e": 0.61}, "neighbours_ang": "4 Te at 2.603", "move_off_the_site_ang": 0.0, "bader_charge_e": 0.6, "moment_muB": 2.4, "gap_on_a_mesh_that_misses_the_band_edges_eV": 1.31}}, {"height_ang": -13.7, "role": "the reference", "stands_at_eV": 0.0, "r2SCAN": {"without_the_guest": {"stacking": "cubic", "neighbours_ang": "4 Te at 2.648", "bader_charge_e": 0.61}, "neighbours_ang": "4 Te at 2.604", "move_off_the_site_ang": 0.0, "bader_charge_e": 0.6, "moment_muB": 2.4, "gap_on_a_mesh_that_misses_the_band_edges_eV": 1.32}}], "change_in_the_fault's_energy_for_each_percent_of_those_sites_mJ_per_m2": {"about": "It's an estimate for dilute guests spread at random, with no segregation. One part sums the energies on the 3 atomic planes of Zn nearest the fault, and is uncertain by about 0.1, from the reference alone. The other is from the clean fault's energies in the DFT code under biaxial strains of ±2%, as each per cent changes the lattice by −0.022%, taken as alike along all axes.", "r2SCAN": 0.4, "its_parts": {"from_the_sites": 0.5, "from_the_lattice": -0.1}}, "relaxation_volume_at_the_reference_from_the_cell's_pressure_r2SCAN_ang3": -3.7, "clean_fault_r2SCAN": {"energy_mJ_per_m2": 22.3, "expansion_along_the_normal_ang": 0.034, "volume_for_each_site_ang3": 28.61}, "perfect_crystal_r2SCAN": {"space_group": "F-43m (216)", "unstrained_cell_to_which_the_indices_refer": {"a_ang": 6.114, "b_ang": 6.114, "c_ang": 6.114, "alpha": 90.0, "beta": 90.0, "gamma": 90.0}, "bulk_modulus_at_fixed_shape_and_sites_GPa": 50, "unstrained_gap_eV": 1.8}, "structures_r2SCAN": {"about": "The atoms are those nearest the guest, in Å from it, with z along the fault's normal.", "cell_ang": [[12.97, -7.488, 0.0], [0.0, 14.977, 0.0], [0.0, 0.0, 28.275]], "at_a_height_of_0.45_ang": ["Co 0.000 0.000 0.000", "Te -2.129 -1.229 -0.866", "Te 0.000 2.458 -0.866", "Te 2.129 -1.229 -0.866", "Te 0.001 0.000 2.619", "Zn -2.156 -3.736 0.013", "Zn -4.313 0.000 0.013", "Zn -2.157 3.736 0.013", "Zn 2.157 3.736 0.013", "Zn 4.314 0.000 0.013", "Zn 2.157 -3.736 0.013", "Zn -2.157 -1.245 -3.525", "Zn 0.001 2.492 -3.525", "Zn 2.158 -1.245 -3.525", "Zn -2.151 -1.242 3.548", "Zn 0.001 2.485 3.548", "Zn 2.152 -1.242 3.548", "Te 0.000 0.000 -4.428"], "at_the_reference": ["Co 0.000 0.000 0.000", "Te 0.000 0.000 2.603", "Te 2.126 1.228 -0.867", "Te 0.000 -2.455 -0.867", "Te -2.126 1.227 -0.867", "Zn 2.157 1.245 -3.518", "Zn 0.000 -2.491 -3.518", "Zn 2.154 -1.244 3.522", "Zn 0.000 2.488 3.521", "Zn -2.158 1.245 -3.518", "Zn 2.157 3.734 -0.001", "Zn 4.312 0.001 -0.001", "Zn -2.155 -1.244 3.522", "Zn 2.155 -3.735 0.000", "Zn -2.158 3.734 -0.001", "Zn -2.155 -3.735 -0.001", "Zn -4.313 0.001 -0.001"]}, "run_times": ["r²SCAN relaxation of the perfect crystal, in the DFT code (2 atoms): 9 s on 8 vCPUs (AMD EPYC).", "r²SCAN relaxation of a fault, with single points of it and of the perfect crystal, in the DFT code (16 atoms): 59 s on 16 vCPUs (AMD EPYC).", "a search of a guest's sites and forms on the learned potential PET-MAD (192 atoms): 112 s on 16 vCPUs (AMD EPYC).", "r²SCAN runs of the wide cell without a guest, in the DFT code, 2 runs (192 atoms): 154 to 347 s each on 16 vCPUs (AMD EPYC 9755, Intel Xeon).", "r²SCAN relaxation and single point of a guest at one site, in the DFT code, 5 runs (192 atoms): 1,547 to 6,848 s each on 16 vCPUs (AMD EPYC, Intel Xeon).", "HSE06 single points on r²SCAN's structures, in the DFT code (192 atoms): 204 s on one H100.", "PBEsol search for the perfect crystal's volume, in the DFT code (2 atoms): 5 s on 8 vCPUs (AMD EPYC).", "PBEsol single points on r²SCAN's structures, in the DFT code, 4 runs (192 atoms): 473 to 660 s each on 16 vCPUs (AMD EPYC 9755, Intel Xeon 6975P-C)."]}